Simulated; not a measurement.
{"property": "local vibrational modes of a defect", "host": "zinc-blende AlAs", "formula": "AlAs", "defect": "C on a site of As paired with a vacancy of As", "symbol": "C_As–v_As", "charge": "+2", "space_group_of_the_host": "F-43m", "series": ["Local modes of C on a site of As paired with another defect, in zinc-blende AlAs", "Local modes of C_As–v_As in zinc-blende AlAs, by charge", "Local modes of C_As–v_As(+2) across hosts"], "method": "Every value is calculated by DFT, and not measured, in the plane-wave PAW program VASP 6.6.1, and is in the meta-GGA r²SCAN unless it's under another method's name. The cell has 64 sites, on the lattice of r²SCAN in our DFT code, with a shifted 2×2×2 k-mesh, a cutoff of 500 eV and the PAW files Al, As_GW and C_GW_new. Its charge has a uniform background, and its forces no correction for that. Each run began with a rough one in PBEsol, from neutral atoms, whose mismatch in charge can set off a BRMIX warning there. The form and spin that it starts from were the lowest at this charge in HSE06, in a search of many sites, shapes and spins in our DFT code, on an earlier build, in which this charge is stable for some Fermi levels. That leaves out states whose carrier spreads into the host's bands. Such a search misses a lower form in about 4% of cases. r²SCAN relaxed that start, and moved the light atom (C#1) by ±0.02 Å along three axes. The other force constants began as the perfect supercell's in r²SCAN, with guessed springs for new bonds. Those that a local mode needs were then calculated, by further moves along it, until at least 95% of it lay along calculated moves. That analysis is by our own code. To compare methods, r²SCAN, the screened hybrid HSE06 and the GGAs PBEsol and RPBE were each set to relax the defect in a cell of 64 sites with one k-point, and to move it there along the highest of those modes, up to three (only the highest of a degenerate set), allowing for a small change in their shape. All keep that one lattice. Each method's own would change its values. There is no dispersion term, spin–orbit coupling, temperature or zero-point expansion of the lattice.", "lab_check": "For modes of heavier atoms, r²SCAN passed a check against 45 measured lines in semiconductors, with none in an oxide. It found no mode for one. Its harmonic values of the rest were 2.0% off on average and 9% at worst, and its changes between defects in one host were 8% off, with the right sign in 269 of the 270 that were over 3%. HSE06 was about 2% off, and PBEsol and RPBE 3 to 4% too low. Over both H and heavier atoms, 45 isotope shifts were 4.6% off. Most of the measured lines were read in abstracts, reviews and tables, and no mode in a gap of the host's bands was among them.", "known_error": "No larger cell was tried in this host. In silicon, a cell of this size with this k-mesh mostly gave wavenumbers up to 3% lower than one of 216 sites, and another structure for H beside Pt or Ag. Harder PAW files at 950 eV changed 115 defects' modes by 0.5% on average and 7% at most. Moving every atom changed three defects' by at most 0.2%. A mode near a band's edge can count as local in one cell and not in another, and one can be missed if it's weakly localised, above all in a gap, or if it lies mostly on a displaced neighbour. Under 1,000 cm⁻¹ HSE06's values, which come from its forces, are now and then rough. ", "definitions": "A local mode here lies outside the perfect crystal's phonon bands (over 1% above their top, or in a gap and 2.5% clear of them), and has at least 30% of its kinetic energy on the light atoms and their neighbours. The defect's other atoms may have modes of their own, which are given apart, and only where they were calculated and lie over 2% above the bands. The point group is that of the atoms within about 3 Å of the defect, to 0.05 Å. Modes that it makes degenerate are given as one, at their mean, since the cell's shape and its k-points can split them, and can lower the point group too. Wavenumbers are harmonic unless they're called anharmonic, and are for each element's commonest isotope. Whether a mode shows in infrared absorption or Raman scattering isn't calculated. A light atom's force constants and own wavenumbers are with every other atom held, along its three principal axes, and aren't lines of a spectrum. Its quartiles are those of the wavenumbers among which its kinetic energy along that axis is shared once all atoms move. Inside the host's bands these are rough, since they rest mostly on the perfect crystal's force constants, and are no sharp lines. A small v is a vacancy.", "notes": ["In the search r²SCAN preferred a somewhat different structure, so in r²SCAN this one may be metastable."], "structure_in_r²SCAN": {"shape": "One C lies on a 4-fold site of As, with 4 Al at 1.95 to 2.05 Å. A 4-fold site of As is empty, 4.11 Å from the C.", "point_group": "Cs", "atoms_Å": {"C#1": "0.000 0.000 0.000", "Al#2": "-0.945 0.945 1.425", "Al#3": "1.150 1.203 -1.158", "Al#4": "-1.203 -1.150 -1.158", "Al#5": "1.187 -1.188 1.167", "As#6": "2.704 0.080 -2.793", "As#7": "-0.032 -2.714 2.764", "As#8": "2.696 2.829 -0.041", "As#9": "-2.829 -2.696 -0.041", "As#10": "-2.853 0.095 2.733"}, "largest_force_left_eV/Å": 0.009}, "electrons_in_r²SCAN": {"net_spin_μB": 0, "least_gap_within_one_spin_at_the_k_point_eV": 1.49, "energies_of_other_net_spins_above_it_unrelaxed_with_64_sites_and_one_k_point_eV": {"2 μB": 1.43}}, "top_of_the_host's_phonon_bands_in_r²SCAN": "404 cm⁻¹, from the force constants of a perfect cell of 216 sites. Those lack the long-range field of the longest longitudinal optical waves, which may lie higher, or in a gap. Without that field a gap among the optical bands can also close, and a mode in it then isn't listed.", "local_modes": [{"r²SCAN_wavenumber_cm⁻¹": 700, "degeneracy": 1, "lies": "73% above the host's phonon bands", "motion": "It mainly stretches Al#2–C#1.", "shares_of_its_kinetic_energy": {"C#1": 0.8, "Al#2": 0.16}, "moves_for_a_longest_of_1": {"C#1": "0.33 -0.33 -0.88", "Al#2": "-0.14 0.14 0.23", "Al#3": "-0.05 -0.03 0.07", "Al#4": "0.03 0.05 0.07"}, "changes_of_bonds_with_those_moves": {"C#1–Al#2": 1.26, "C#1–Al#4": -0.58, "C#1–Al#3": -0.58, "C#1–Al#5": 0.14}, "direction_of_C#1's_move": "27° from a ⟨111⟩ direction", "isotopes_in_r²SCAN": [{"change": "¹³C in place of ¹²C at C#1", "wavenumber_cm⁻¹": 678, "shift_cm⁻¹": -21.9}], "by_method_with_64_sites_and_one_k_point_cm⁻¹": {"r²SCAN": 708, "HSE06": 712, "PBEsol": 701, "RPBE": 706}, "methods'_range_as_%_of_their_mean": 1.5}, {"r²SCAN_wavenumber_cm⁻¹": 620, "degeneracy": 1, "lies": "54% above the host's phonon bands", "shares_of_its_kinetic_energy": {"C#1": 0.83, "Al#3": 0.08, "Al#4": 0.08}, "moves_for_a_longest_of_1": {"C#1": "-0.71 -0.71 0.00", "Al#2": "0.04 0.04 0.00", "Al#3": "0.13 0.13 -0.09", "Al#4": "0.13 0.13 0.09", "Al#5": "0.04 0.04 0.00"}, "changes_of_bonds_with_those_moves": {"C#1–Al#4": -1.02, "C#1–Al#3": 1.02}, "direction_of_C#1's_move": "0° from a ⟨110⟩ direction", "isotopes_in_r²SCAN": [{"change": "¹³C in place of ¹²C at C#1", "wavenumber_cm⁻¹": 600, "shift_cm⁻¹": -20.0}], "by_method_with_64_sites_and_one_k_point_cm⁻¹": {"r²SCAN": 625, "HSE06": 631, "PBEsol": 623, "RPBE": 631}, "methods'_range_as_%_of_their_mean": 1.4}, {"r²SCAN_wavenumber_cm⁻¹": 574, "degeneracy": 1, "lies": "42% above the host's phonon bands", "motion": "It mainly stretches Al#5–C#1.", "shares_of_its_kinetic_energy": {"C#1": 0.81, "Al#5": 0.12, "Al#2": 0.03, "Al#3": 0.02, "Al#4": 0.02}, "moves_for_a_longest_of_1": {"C#1": "-0.61 0.61 -0.50", "Al#2": "0.08 -0.08 -0.06", "Al#3": "-0.01 -0.08 0.07", "Al#4": "0.08 0.01 0.07", "Al#5": "0.16 -0.16 0.13"}, "changes_of_bonds_with_those_moves": {"C#1–Al#2": -0.35, "C#1–Al#4": -0.39, "C#1–Al#3": -0.39, "C#1–Al#5": 1.25}, "direction_of_C#1's_move": "6° from a ⟨111⟩ direction", "isotopes_in_r²SCAN": [{"change": "¹³C in place of ¹²C at C#1", "wavenumber_cm⁻¹": 556, "shift_cm⁻¹": -18.0}], "by_method_with_64_sites_and_one_k_point_cm⁻¹": {"r²SCAN": 567, "HSE06": 570, "PBEsol": 563, "RPBE": 564}, "methods'_range_as_%_of_their_mean": 1.2}, {"r²SCAN_wavenumber_cm⁻¹": 426, "degeneracy": 1, "lies": "5% above the host's phonon bands, but so near them that the longest longitudinal optical waves, which the cell lacks, may reach it", "motion": "It's mostly a motion of other atoms, with under a tenth of its kinetic energy on C#1.", "shares_of_its_kinetic_energy": {"Al#2": 0.22, "Al#5": 0.19, "Al#3": 0.18, "Al#4": 0.18}, "moves_for_a_longest_of_1": {"C#1": "-0.17 0.18 0.22", "Al#2": "-0.47 0.48 0.74", "Al#3": "0.59 0.47 -0.53", "Al#4": "-0.47 -0.59 -0.53", "Al#5": "0.64 -0.64 0.23", "As#6": "-0.06 0.01 0.05", "As#7": "-0.01 0.06 -0.04", "As#8": "-0.06 -0.08 0.01", "As#9": "0.08 0.06 0.00", "As#10": "0.10 0.00 -0.08"}, "changes_of_bonds_with_those_moves": {"C#1–Al#2": 0.67, "C#1–Al#4": 1.04, "C#1–Al#3": 1.04, "C#1–Al#5": 0.95}}, {"r²SCAN_wavenumber_cm⁻¹": 288, "degeneracy": 1, "lies": "in the gap between the host's phonon bands, from 217 to 329 cm⁻¹", "motion": "It's mostly a motion of other atoms, with under a tenth of its kinetic energy on C#1.", "shares_of_its_kinetic_energy": {"Al#4": 0.27, "Al#3": 0.26, "Al#5": 0.09, "Al#2": 0.04, "As#6": 0.03}, "moves_for_a_longest_of_1": {"C#1": "0.15 0.14 0.00", "Al#2": "0.29 0.28 -0.01", "Al#3": "0.89 -0.37 0.22", "Al#4": "-0.39 0.90 -0.21", "Al#5": "-0.40 -0.42 0.00", "As#6": "-0.10 0.11 0.14", "As#7": "0.09 0.06 -0.11", "As#8": "-0.09 -0.09 -0.08", "As#9": "-0.09 -0.09 0.08", "As#10": "-0.05 -0.06 0.10"}}, {"r²SCAN_wavenumber_cm⁻¹": 268, "degeneracy": 1, "lies": "in the gap between the host's phonon bands, from 217 to 329 cm⁻¹", "shares_of_its_kinetic_energy": {"Al#2": 0.26, "Al#3": 0.12, "C#1": 0.1, "Al#4": 0.1, "As#10": 0.08, "As#6": 0.07, "Al#5": 0.03}, "moves_for_a_longest_of_1": {"C#1": "0.54 -0.45 -0.64", "Al#2": "0.33 -0.28 -0.90", "Al#3": "0.46 -0.10 -0.47", "Al#4": "0.21 -0.41 -0.40", "Al#5": "0.27 -0.23 -0.03", "As#6": "-0.19 0.13 0.19", "As#10": "-0.23 -0.12 0.19"}, "isotopes_in_r²SCAN": [{"change": "¹³C in place of ¹²C at C#1", "wavenumber_cm⁻¹": 267, "shift_cm⁻¹": -1.2}]}, {"r²SCAN_wavenumber_cm⁻¹": 264, "degeneracy": 1, "lies": "in the gap between the host's phonon bands, from 217 to 329 cm⁻¹", "shares_of_its_kinetic_energy": {"Al#4": 0.23, "Al#3": 0.2, "C#1": 0.1, "Al#5": 0.07, "As#8": 0.07, "As#9": 0.06, "As#7": 0.02}, "moves_for_a_longest_of_1": {"C#1": "-0.67 -0.71 -0.07", "Al#2": "-0.17 -0.22 -0.05", "Al#3": "-0.39 -0.74 0.40", "Al#4": "-0.73 -0.45 -0.52", "Al#5": "-0.38 -0.39 -0.03", "As#6": "0.06 -0.04 -0.07", "As#7": "0.06 0.12 -0.12", "As#8": "0.21 0.21 0.10", "As#9": "0.21 0.21 -0.10", "As#10": "0.08 0.00 -0.07"}, "changes_of_bonds_with_those_moves": {"C#1–Al#4": 0.15, "C#1–Al#3": -0.13}, "isotopes_in_r²SCAN": [{"change": "¹³C in place of ¹²C at C#1", "wavenumber_cm⁻¹": 263, "shift_cm⁻¹": -1.1}]}, {"r²SCAN_wavenumber_cm⁻¹": 260, "degeneracy": 1, "lies": "in the gap between the host's phonon bands, from 217 to 329 cm⁻¹", "motion": "It's mostly a motion of other atoms, with under a tenth of its kinetic energy on C#1.", "shares_of_its_kinetic_energy": {"Al#5": 0.25, "Al#3": 0.14, "Al#4": 0.13, "C#1": 0.07, "Al#2": 0.07, "As#7": 0.06}, "moves_for_a_longest_of_1": {"C#1": "0.34 -0.39 0.61", "Al#2": "-0.32 0.32 -0.29", "Al#3": "0.20 -0.53 0.49", "Al#4": "0.49 -0.22 0.46", "Al#5": "0.33 -0.36 0.87", "As#7": "0.10 0.21 -0.18"}, "changes_of_bonds_with_those_moves": {"C#1–Al#5": 0.13}, "isotopes_in_r²SCAN": [{"change": "¹³C in place of ¹²C at C#1", "wavenumber_cm⁻¹": 259, "shift_cm⁻¹": -0.8}]}], "light_atoms_in_r²SCAN": [{"atom": "C#1", "neighbours_Å": {"Al#2": 1.954, "Al#4": 2.027, "Al#3": 2.027, "Al#5": 2.045}, "principal_axes": [{"axis": "-0.30 0.30 0.90", "force_constant_eV/Å²": 18.0, "own_wavenumber_cm⁻¹": 638, "quartiles_cm⁻¹": [700, 700, 700]}, {"axis": "0.71 0.71 0.00", "force_constant_eV/Å²": 14.5, "own_wavenumber_cm⁻¹": 573, "quartiles_cm⁻¹": [620, 620, 620]}, {"axis": "0.64 -0.64 0.43", "force_constant_eV/Å²": 12.2, "own_wavenumber_cm⁻¹": 526, "quartiles_cm⁻¹": [570, 570, 570]}]}], "bonds_by_method_with_64_sites_and_one_k_point_Å": {"mean from C#1 to Al#2, Al#4 and Al#3": {"r²SCAN": 2.002, "HSE06": 1.999, "PBEsol": 1.996, "RPBE": 1.996}}, "host_crystal": {"primitive_cell_Å": ["2.8394 -2.8394 0.0000", "-2.8394 0.0000 -2.8393", "2.8394 2.8394 0.0000"], "supercell_matrices": {"64 sites": [[-2, -4, -2], [-2, 0, 2], [-2, 0, -2]]}}, "run_times": ["r²SCAN relaxation, force constants and local modes, in VASP, in the small cell, on a 2×2×2 k-mesh (63 atoms): 4,018 s on 32 vCPUs (AMD EPYC).", "r²SCAN relaxation and displacements, in VASP, in the small cell (63 atoms): 751 s on 16 vCPUs (AMD EPYC).", "HSE06 relaxation and displacements, in VASP, in the small cell (63 atoms): 602 s on 32 vCPUs (Intel Xeon).", "PBEsol relaxation and displacements, in VASP, in the small cell (63 atoms): 164 s on 16 vCPUs (AMD EPYC).", "RPBE relaxation and displacements, in VASP, in the small cell (63 atoms): 180 s on 16 vCPUs (Intel Xeon).", "r²SCAN single point at another spin, in VASP, in the small cell (63 atoms): 112 s on 16 vCPUs (AMD EPYC)."]}